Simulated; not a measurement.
{"series": "Selective deposition: each precursor on a layer of HBpin [pinacolborane] on amorphous Al₂O₃ with 7.2 OH per nm²", "what_changes": "the precursor", "about": "These values are gathered from the members' own records, and the series may have further members that aren't given here. A pair of members is compared in the methods that have both. The methods disagree on it if two put it in opposite orders, each by more than any stated margin, and it's otherwise too close to tell if one is within that margin. Signs are counted likewise. A percentage is null where the mean size is within the margin. Agreement between methods doesn't show that they're right.", "quantities": [{"quantity": "the whole precursor's adsorption energy on the full layer, in eV", "methods_and_checks": ["Plane-wave PAW DFT on slabs in the DFT code. Learned potentials proposed the structures, r²SCAN+rVV10 converged them, and any other method is a single point on those. Energies have no zero-point terms. Each member has the fastest of its searched reactions, by transition-state theory at 250 °C and 10 Pa, so the sort can change along the series. A product can fall back until its by-product leaves, or until a further step uses it up, which is assumed to take a second. An H atom that splits off an arriving molecule on a metal is assumed not to return. The layer is one packing in a small periodic cell, on an ideal slab, and a missing molecule repeats in every cell. A real layer has a range of gaps, and boundaries and dirt, and can spread aside to make room. A co-reactant can also change it, as by hydrolysing a silane's remaining ligands. So these numbers don't say whether a real film grows. No barrier in a layer has been checked against a measurement. Forty cases on layers were searched again, from another seed and with twice the effort. In r²SCAN+rVV10, 76 bound states moved by 0.06 eV on average (5% of the binding), and three were lower by 0.2 to 0.9 eV. 126 reactions' tops moved by 0.15 eV (13% of their mean distance from the gas's level): 12 were lower by 0.2 to 1.3 eV, and 14 higher by 0.2 to 1.0. So the fastest rate at 250 °C moved over a hundredfold on 17 of 75 faces. Both searches share their potentials and their rules for sites, and can miss the same path. These are calculated steps on ideal slabs, and no forecast of whether or where a film grows, even where the methods agree. A rule that we built on such steps called 22 of 50 published cases of selective deposition rightly (44%), where always saying “no selectivity” gets 25."], "members": [{"member": "MoCl₅ [molybdenum pentachloride]", "r²SCAN+rVV10": -0.67, "rev-vdW-DF2": -0.61, "optB88-vdW": -0.89, "HSE06-D3(BJ)": -0.79}, {"member": "MoO₂Cl₂ [dichlorodioxomolybdenum]", "r²SCAN+rVV10": -0.61, "rev-vdW-DF2": -0.5, "optB88-vdW": -0.76, "HSE06-D3(BJ)": -0.71, "ωB97M-V": -0.67}], "agreement": {"margin": 0.1, "all methods": {"on_each_member's_sign": {"agree": 2, "disagree": 0}, "on_each_pair's_order": {"agree": 0, "disagree": 0, "too_close_to_tell": 1}}, "rev-vdW-DF2 against r²SCAN+rVV10": {"on_each_member's_sign": {"agree": 2, "disagree": 0}, "on_each_pair's_order": {"agree": 0, "disagree": 0, "too_close_to_tell": 1}, "mean_difference": 0.085, "mean_absolute_difference_as_percent_of_the_mean_size": 13.3, "mean_absolute_difference_in_changes_between_members_as_percent_of_their_mean_size": null}, "optB88-vdW against r²SCAN+rVV10": {"on_each_member's_sign": {"agree": 2, "disagree": 0}, "on_each_pair's_order": {"agree": 0, "disagree": 0, "too_close_to_tell": 1}, "mean_difference": -0.185, "mean_absolute_difference_as_percent_of_the_mean_size": 28.9, "mean_absolute_difference_in_changes_between_members_as_percent_of_their_mean_size": null}, "HSE06-D3(BJ) against r²SCAN+rVV10": {"on_each_member's_sign": {"agree": 2, "disagree": 0}, "on_each_pair's_order": {"agree": 0, "disagree": 0, "too_close_to_tell": 1}, "mean_difference": -0.11, "mean_absolute_difference_as_percent_of_the_mean_size": 17.2, "mean_absolute_difference_in_changes_between_members_as_percent_of_their_mean_size": null}}}, {"quantity": "the energy of the fastest reaction's top on the full layer, from the reactants, in eV", "methods_and_checks": ["Plane-wave PAW DFT on slabs in the DFT code. Learned potentials proposed the structures, r²SCAN+rVV10 converged them, and any other method is a single point on those. Energies have no zero-point terms. Each member has the fastest of its searched reactions, by transition-state theory at 250 °C and 10 Pa, so the sort can change along the series. A product can fall back until its by-product leaves, or until a further step uses it up, which is assumed to take a second. An H atom that splits off an arriving molecule on a metal is assumed not to return. The layer is one packing in a small periodic cell, on an ideal slab, and a missing molecule repeats in every cell. A real layer has a range of gaps, and boundaries and dirt, and can spread aside to make room. A co-reactant can also change it, as by hydrolysing a silane's remaining ligands. So these numbers don't say whether a real film grows. No barrier in a layer has been checked against a measurement. Forty cases on layers were searched again, from another seed and with twice the effort. In r²SCAN+rVV10, 76 bound states moved by 0.06 eV on average (5% of the binding), and three were lower by 0.2 to 0.9 eV. 126 reactions' tops moved by 0.15 eV (13% of their mean distance from the gas's level): 12 were lower by 0.2 to 1.3 eV, and 14 higher by 0.2 to 1.0. So the fastest rate at 250 °C moved over a hundredfold on 17 of 75 faces. Both searches share their potentials and their rules for sites, and can miss the same path. These are calculated steps on ideal slabs, and no forecast of whether or where a film grows, even where the methods agree. A rule that we built on such steps called 22 of 50 published cases of selective deposition rightly (44%), where always saying “no selectivity” gets 25."], "members": [{"member": "MoCl₅ [molybdenum pentachloride]", "note": "O–H* + MoCl₅ → O–MoCl₄* + HCl. Somewhere on its path other bonds changed too, or an inhibitor was pushed up.", "r²SCAN+rVV10": 0.21, "rev-vdW-DF2": 0.52, "optB88-vdW": 0.2, "HSE06-D3(BJ)": 0.24}, {"member": "MoO₂Cl₂ [dichlorodioxomolybdenum]", "note": "O–[C₆H₁₂BO₂]* + MoO₂Cl₂ → O–MoO₂Cl* + [C₆H₁₂BO₂]Cl, where the inhibitor's group is in square brackets.", "r²SCAN+rVV10": 0.23, "rev-vdW-DF2": 0.43, "optB88-vdW": 0.1, "HSE06-D3(BJ)": 0.18, "ωB97M-V": 0.14}], "agreement": {"margin": 0.1, "all methods": {"on_each_member's_sign": {"agree": 1, "disagree": 0, "too_close_to_tell": 1}, "on_each_pair's_order": {"agree": 0, "disagree": 0, "too_close_to_tell": 1}}, "rev-vdW-DF2 against r²SCAN+rVV10": {"on_each_member's_sign": {"agree": 2, "disagree": 0}, "on_each_pair's_order": {"agree": 0, "disagree": 0, "too_close_to_tell": 1}, "mean_difference": 0.255, "mean_absolute_difference_as_percent_of_the_mean_size": 115.9, "mean_absolute_difference_in_changes_between_members_as_percent_of_their_mean_size": null}, "optB88-vdW against r²SCAN+rVV10": {"on_each_member's_sign": {"agree": 1, "disagree": 0, "too_close_to_tell": 1}, "on_each_pair's_order": {"agree": 0, "disagree": 0, "too_close_to_tell": 1}, "mean_difference": -0.07, "mean_absolute_difference_as_percent_of_the_mean_size": 31.8, "mean_absolute_difference_in_changes_between_members_as_percent_of_their_mean_size": null}, "HSE06-D3(BJ) against r²SCAN+rVV10": {"on_each_member's_sign": {"agree": 2, "disagree": 0}, "on_each_pair's_order": {"agree": 0, "disagree": 0, "too_close_to_tell": 1}, "mean_difference": -0.01, "mean_absolute_difference_as_percent_of_the_mean_size": 18.2, "mean_absolute_difference_in_changes_between_members_as_percent_of_their_mean_size": null}}}, {"quantity": "the whole precursor's adsorption energy on the layer with one molecule missing, in eV", "methods_and_checks": ["Plane-wave PAW DFT on slabs in the DFT code. Learned potentials proposed the structures, r²SCAN+rVV10 converged them, and any other method is a single point on those. Energies have no zero-point terms. Each member has the fastest of its searched reactions, by transition-state theory at 250 °C and 10 Pa, so the sort can change along the series. A product can fall back until its by-product leaves, or until a further step uses it up, which is assumed to take a second. An H atom that splits off an arriving molecule on a metal is assumed not to return. The layer is one packing in a small periodic cell, on an ideal slab, and a missing molecule repeats in every cell. A real layer has a range of gaps, and boundaries and dirt, and can spread aside to make room. A co-reactant can also change it, as by hydrolysing a silane's remaining ligands. So these numbers don't say whether a real film grows. No barrier in a layer has been checked against a measurement. Forty cases on layers were searched again, from another seed and with twice the effort. In r²SCAN+rVV10, 76 bound states moved by 0.06 eV on average (5% of the binding), and three were lower by 0.2 to 0.9 eV. 126 reactions' tops moved by 0.15 eV (13% of their mean distance from the gas's level): 12 were lower by 0.2 to 1.3 eV, and 14 higher by 0.2 to 1.0. So the fastest rate at 250 °C moved over a hundredfold on 17 of 75 faces. Both searches share their potentials and their rules for sites, and can miss the same path. These are calculated steps on ideal slabs, and no forecast of whether or where a film grows, even where the methods agree. A rule that we built on such steps called 22 of 50 published cases of selective deposition rightly (44%), where always saying “no selectivity” gets 25."], "members": [{"member": "MoCl₅ [molybdenum pentachloride]", "r²SCAN+rVV10": -1.4, "rev-vdW-DF2": -1.07, "optB88-vdW": -1.4, "HSE06-D3(BJ)": -1.47}, {"member": "MoO₂Cl₂ [dichlorodioxomolybdenum]", "r²SCAN+rVV10": -1.48, "rev-vdW-DF2": -1.15, "optB88-vdW": -1.4, "HSE06-D3(BJ)": -1.64, "ωB97M-V": -1.58}], "agreement": {"margin": 0.1, "all methods": {"on_each_member's_sign": {"agree": 2, "disagree": 0}, "on_each_pair's_order": {"agree": 0, "disagree": 0, "too_close_to_tell": 1}}, "rev-vdW-DF2 against r²SCAN+rVV10": {"on_each_member's_sign": {"agree": 2, "disagree": 0}, "on_each_pair's_order": {"agree": 0, "disagree": 0, "too_close_to_tell": 1}, "mean_difference": 0.33, "mean_absolute_difference_as_percent_of_the_mean_size": 22.9, "mean_absolute_difference_in_changes_between_members_as_percent_of_their_mean_size": null}, "optB88-vdW against r²SCAN+rVV10": {"on_each_member's_sign": {"agree": 2, "disagree": 0}, "on_each_pair's_order": {"agree": 0, "disagree": 0, "too_close_to_tell": 1}, "mean_difference": 0.04, "mean_absolute_difference_as_percent_of_the_mean_size": 2.8, "mean_absolute_difference_in_changes_between_members_as_percent_of_their_mean_size": null}, "HSE06-D3(BJ) against r²SCAN+rVV10": {"on_each_member's_sign": {"agree": 2, "disagree": 0}, "on_each_pair's_order": {"agree": 0, "disagree": 0, "too_close_to_tell": 1}, "mean_difference": -0.115, "mean_absolute_difference_as_percent_of_the_mean_size": 8.0, "mean_absolute_difference_in_changes_between_members_as_percent_of_their_mean_size": null}}}, {"quantity": "the energy of the fastest reaction's top on the layer with one molecule missing, from the reactants, in eV", "methods_and_checks": ["Plane-wave PAW DFT on slabs in the DFT code. Learned potentials proposed the structures, r²SCAN+rVV10 converged them, and any other method is a single point on those. Energies have no zero-point terms. Each member has the fastest of its searched reactions, by transition-state theory at 250 °C and 10 Pa, so the sort can change along the series. A product can fall back until its by-product leaves, or until a further step uses it up, which is assumed to take a second. An H atom that splits off an arriving molecule on a metal is assumed not to return. The layer is one packing in a small periodic cell, on an ideal slab, and a missing molecule repeats in every cell. A real layer has a range of gaps, and boundaries and dirt, and can spread aside to make room. A co-reactant can also change it, as by hydrolysing a silane's remaining ligands. So these numbers don't say whether a real film grows. No barrier in a layer has been checked against a measurement. Forty cases on layers were searched again, from another seed and with twice the effort. In r²SCAN+rVV10, 76 bound states moved by 0.06 eV on average (5% of the binding), and three were lower by 0.2 to 0.9 eV. 126 reactions' tops moved by 0.15 eV (13% of their mean distance from the gas's level): 12 were lower by 0.2 to 1.3 eV, and 14 higher by 0.2 to 1.0. So the fastest rate at 250 °C moved over a hundredfold on 17 of 75 faces. Both searches share their potentials and their rules for sites, and can miss the same path. These are calculated steps on ideal slabs, and no forecast of whether or where a film grows, even where the methods agree. A rule that we built on such steps called 22 of 50 published cases of selective deposition rightly (44%), where always saying “no selectivity” gets 25."], "members": [{"member": "MoCl₅ [molybdenum pentachloride]", "note": "O–[C₆H₁₂BO₂]* + MoCl₅ → O–MoCl₄* + [C₆H₁₂BO₂]Cl, where the inhibitor's group is in square brackets.", "r²SCAN+rVV10": -0.32, "rev-vdW-DF2": -0.13, "optB88-vdW": -0.42, "HSE06-D3(BJ)": -0.47}, {"member": "MoO₂Cl₂ [dichlorodioxomolybdenum]", "note": "O–H* + MoO₂Cl₂ → O–MoO₂Cl* + HCl. Somewhere on its path other bonds changed too, or an inhibitor was pushed up.", "r²SCAN+rVV10": -0.57, "rev-vdW-DF2": -0.34, "optB88-vdW": -0.56, "HSE06-D3(BJ)": -0.63, "ωB97M-V": -0.49}], "agreement": {"margin": 0.1, "all methods": {"on_each_member's_sign": {"agree": 2, "disagree": 0}, "on_each_pair's_order": {"agree": 1, "disagree": 0}}, "rev-vdW-DF2 against r²SCAN+rVV10": {"on_each_member's_sign": {"agree": 2, "disagree": 0}, "on_each_pair's_order": {"agree": 1, "disagree": 0}, "mean_difference": 0.21, "mean_absolute_difference_as_percent_of_the_mean_size": 47.2, "mean_absolute_difference_in_changes_between_members_as_percent_of_their_mean_size": 16.0}, "optB88-vdW against r²SCAN+rVV10": {"on_each_member's_sign": {"agree": 2, "disagree": 0}, "on_each_pair's_order": {"agree": 1, "disagree": 0}, "mean_difference": -0.045, "mean_absolute_difference_as_percent_of_the_mean_size": 12.4, "mean_absolute_difference_in_changes_between_members_as_percent_of_their_mean_size": 44.0}, "HSE06-D3(BJ) against r²SCAN+rVV10": {"on_each_member's_sign": {"agree": 2, "disagree": 0}, "on_each_pair's_order": {"agree": 1, "disagree": 0}, "mean_difference": -0.105, "mean_absolute_difference_as_percent_of_the_mean_size": 23.6, "mean_absolute_difference_in_changes_between_members_as_percent_of_their_mean_size": 36.0}}}]}